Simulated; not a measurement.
{"material": "F-43m GaN(110) on Fm-3m ZrO₂(111)", "family": "junctions of semiconductors and insulators", "design": {"substrate": "ZrO2 Fm-3m", "film": "GaN F-43m", "fit": 1}, "method": "One abrupt interface between two stoichiometric slabs in vacuum, at 0 K, with the film strained to the substrate. Indices are on the axes of each space group's standard setting. Each crystal was relaxed beforehand in r²SCAN+rVV10 in VASP. The learned potential PET-MAD ranked its faces and endings, and with D3 chose the arrangement, and but for magnetic metals and some other magnets set the film's thinning and inner displacements and each slab's far face, which DFT holds as they are. r²SCAN+rVV10 in our DFT code (PAW, 480 eV, dipole correction) relaxed up to 6 Å on each side of the interface, and the same atoms of each slab alone, for up to three pairs of endings. The values are those of the pair with the highest work of separation less the cost of its two cuts, which is the potential's less what the bare slabs gain in DFT. Band edges are those of the unstrained bulk crystals in HSE06, plus any spin–orbit shift from r²SCAN in VASP, lined up by the atoms' potentials in each slab's middle, and followed to the interface along any field there.", "check_against_measurements": {"summary": "The valence offsets were compared with published measurements on 103 pairs, whatever face was measured, and the conduction offsets on 40, many of them derived from measured gaps. They were 0.91 and 0.93 eV off (root mean square). Half of the valence offsets were within 0.38 eV, but 19 missed by over 1 eV, and the worst by 3.9 eV. Sorted afterwards, those with a face that is said to be made neutral by a partly filled plane, or with a warning of a field, did no better than predicting no change, and those with a gap of over 6 eV were about 1.2 eV off. The work and the dipole are unchecked. About a fifth of the library was added after this comparison: most of its magnets, ordered alloys and semimetals, every crystal of over 24 atoms, and those with Pr, Nd or a noble gas.", "properties": {"valence offset": {"bar": "missed, with a mean error in a change of 0.92 eV, against a bar of 0.35 and 1.76 for predicting no change", "least_change_taken_as_resolved": "0.95 eV"}, "conduction offset": {"bar": "missed, with a mean error in a change of 0.70 eV, against a bar of 0.35 and 1.42 for predicting no change", "least_change_taken_as_resolved": "0.95 eV"}}}, "known_limit": "Our DFT code often warns that a k-mesh, which is shifted off Γ, lacks the crystal's symmetry. For 107 bulk crystals with that warning, the HSE06 gaps were within 0.1 eV of VASP's. Its effect on the slabs is untested.", "warnings": ["Nothing tests how far the two crystals would react in time, or whether this interface could be grown. Other faces, endings or oxygen contents can give very different values."], "substrate": {"formula": "ZrO2", "space_group": "Fm-3m", "lattice_lengths_A": [5.081, 5.081, 5.081], "face": "(111)", "cells_in_the_ending": 1, "outer_planes_before_relaxing": "O, Zr at 0.7 Å, O at 1.5 Å, O at 2.9 Å", "on_the_relaxed_bare_face": "each element's outermost atom lies at a depth of 0.0 Å for O and 0.8 Å for Zr", "hse06_gap_eV": 5.0, "r2scan_rvv10_gap_without_spin_orbit_coupling_eV": 3.89, "spin_orbit_coupling_included": true, "bare_ionisation_energy_eV": 7.88, "bare_electron_affinity_eV": 2.88}, "film": {"formula": "GaN", "space_group": "F-43m", "lattice_lengths_A": [4.497, 4.497, 4.497], "face": "(110)", "cells_in_the_ending": 1, "outer_planes_before_relaxing": "GaN, GaN at 1.6 Å", "on_the_relaxed_bare_face": "each element's outermost atom lies at a depth of 0.0 Å for N and 0.2 Å for Ga", "note": "The lattice lengths are the unstrained crystal's, and the bare levels the strained film's.", "hse06_gap_eV": 3.0, "r2scan_rvv10_gap_without_spin_orbit_coupling_eV": 2.14, "spin_orbit_coupling_included": true, "bare_ionisation_energy_eV": 6.67, "bare_electron_affinity_eV": 3.66}, "fit": "4 cells of GaN(110) on 5 of ZrO₂(111), with [1-10] along [1-21], in 55.9 Å² and 201 atoms; the film is strained by −0.1% and −2.1% in the plane and +0.5% along its normal", "values": {"valence_offset_eV": 1.48, "conduction_offset_eV": -0.51, "work_of_separation_J_per_m2": 1.85, "shortest_distance_across_A": 1.88, "interface_dipole_eV": 0.27, "alignment": "straddling (type I), with the lower conduction edge in GaN and the higher valence edge in GaN"}, "standard_errors": {}, "definitions": {"valence_offset_eV": "The film's valence edge less the substrate's.", "conduction_offset_eV": "The film's conduction edge less the substrate's.", "work_of_separation_J_per_m2": "The energy to part the interface into two relaxed slabs, with the film still strained.", "shortest_distance_across_A": "The shortest distance between an atom of the substrate and one of the film.", "interface_dipole_eV": "How far joining raises the film's levels against the substrate's, from where a common vacuum level puts them."}, "search": ["the learned potential PET-MAD, with D3's dispersion, relaxed 32 placings, and has a work of separation of 1.81 J/m² for this one", "ZrO₂ ends, before relaxing and in one cell of its face, in O, Zr at 0.7 Å, O at 1.5 Å, O at 2.9 Å", "GaN ends, before relaxing and in one cell of its face, in GaN, GaN at 1.6 Å"], "other_endings": [], "bonding": "shortest distance across 1.88 Å (Ga–O, the film's atom first); contacts within 1.17 times their covalent radii and 0.7 Å of both atoms' shortest: Ga–O 7.2 per nm² at 1.88–1.99 Å, N–Zr 5.4 per nm² at 2.19–2.56 Å", "structure": {"cell_A": [[0.0, 6.223, 0.0], [-8.982, -3.111, 0.0], [0.0, 0.0, 51.84]], "symbols": "O Zr O O Zr O O Zr O O Zr O O Zr O O Zr O O Zr O O Zr O O Zr O O Zr O O Zr O O Zr O O Zr O O Zr O O Zr O O Zr O O Zr O O Zr O O Zr O O Zr O O Zr O O Zr O O Zr O O Zr O O Zr O O Zr O O Zr O O Zr O O Zr O O Zr O O Zr O O Zr O O Zr O O Zr O O Zr O Ga N Ga N Ga N Ga N Ga N Ga N Ga N Ga N Ga N Ga N Ga N Ga N Ga N Ga N Ga N Ga N Ga N Ga N Ga N Ga N Ga N Ga N Ga N Ga N Ga N Ga N Ga N Ga N Ga N Ga N Ga N Ga N Ga N Ga N Ga N Ga N Ga N Ga N Ga N Ga N Ga N Ga N Ga N Ga N Ga N Ga N Ga N Ga N", "substrate_atoms": 105, "positions_from_the_learned_potential_A": [[-7.18, 2.07, 6.71], [-7.19, -0.01, 7.51], [-5.39, 1.04, 8.25], [-7.18, -0.0, 9.65], [-5.39, 1.03, 10.4], [-7.18, 2.07, 11.13], [-5.39, 1.04, 12.6], [-7.19, 2.07, 13.33], [-7.19, 0.0, 14.06], [-7.19, 2.07, 15.53], [-7.19, 0.0, 16.26], [-5.39, 1.04, 17.0], [-7.19, 0.0, 18.46], [-5.39, 1.04, 19.2], [-7.19, 2.07, 19.93], [-5.32, 1.14, 21.43], [-7.19, 2.0, 22.1], [-7.21, -0.06, 22.29], [-7.21, 1.74, 24.32], [-7.15, -0.12, 25.38], [-5.24, 1.09, 26.18], [-3.59, 2.07, 6.71], [-3.59, -0.01, 7.51], [-1.79, 1.04, 8.25], [-3.59, -0.0, 9.65], [-1.8, 1.03, 10.4], [-3.59, 2.07, 11.13], [-1.8, 1.04, 12.6], [-3.59, 2.07, 13.33], [-3.59, 0.0, 14.06], [-3.59, 2.07, 15.53], [-3.59, 0.0, 16.26], [-1.8, 1.04, 17.0], [-3.59, 0.0, 18.46], [-1.8, 1.04, 19.2], [-3.59, 2.07, 19.93], [-1.79, 1.04, 21.37], [-3.54, 2.07, 22.08], [-3.49, 0.01, 22.88], [-3.39, 1.97, 24.66], [-3.71, -0.09, 25.03], [-0.73, 1.27, 26.17], [-5.39, -1.04, 6.71], [-5.39, 3.1, 7.51], [-3.59, 4.15, 8.25], [-5.39, 3.11, 9.65], [-3.6, 4.15, 10.4], [-5.39, -1.04, 11.13], [-3.59, 4.15, 12.6], [-5.39, -1.04, 13.33], [-5.39, 3.11, 14.06], [-5.39, -1.04, 15.53], [-5.39, 3.11, 16.26], [-3.59, 4.15, 17.0], [-5.39, 3.11, 18.46], [-3.59, 4.15, 19.2], [-5.39, -1.04, 19.93], [-3.61, 4.14, 21.37], [-5.43, -1.03, 22.12], [-5.25, 3.16, 23.08], [-5.51, -0.38, 24.12], [-5.51, 2.84, 25.09], [-4.55, 4.39, 25.94], [-8.98, -1.04, 6.71], [-0.0, 6.21, 7.51], [-7.18, -2.08, 8.25], [-8.98, 3.11, 9.65], [-7.19, -2.08, 10.4], [-8.98, -1.04, 11.13], [-7.19, -2.07, 12.6], [0.0, 2.07, 13.33], [-0.0, 0.0, 14.06], [0.0, 2.07, 15.53], [-0.0, 0.0, 16.26], [-7.19, -2.07, 17.0], [-0.0, 0.0, 18.46], [-7.19, -2.07, 19.2], [0.0, 2.07, 19.93], [-7.16, -2.24, 21.43], [-0.0, 2.1, 22.14], [-0.11, 0.05, 23.03], [-8.88, -0.51, 24.18], [-8.9, 2.9, 25.04], [-7.16, -2.13, 25.12], [-1.79, 5.19, 6.71], [-1.8, 3.1, 7.51], [-8.98, 1.04, 8.25], [-1.8, 3.11, 9.65], [-0.0, 4.15, 10.4], [-1.8, 5.18, 11.13], [-0.0, 4.15, 12.6], [-1.8, 5.19, 13.33], [-1.8, 3.11, 14.06], [-1.8, 5.19, 15.53], [-1.8, 3.11, 16.26], [-0.0, 4.15, 17.0], [-1.8, 3.11, 18.46], [0.0, 4.15, 19.2], [-1.8, 5.19, 19.93], [-0.08, 4.25, 21.42], [-1.85, 5.16, 22.09], [-1.88, 3.12, 22.9], [-1.94, 5.09, 24.61], [-1.64, 3.01, 25.16], [-0.1, 4.2, 26.08], [-1.56, -0.26, 44.89], [-0.63, 4.41, 45.13], [-4.0, 1.3, 43.55], [-2.88, -0.26, 43.51], [-1.76, -0.25, 41.89], [-0.62, 1.3, 41.92], [-4.02, 1.3, 40.32], [-2.88, -0.25, 40.32], [-1.77, -0.25, 38.72], [-0.63, 1.3, 38.72], [-4.02, 4.41, 37.13], [-2.88, -0.25, 37.13], [-1.77, -0.25, 35.53], [-0.63, 4.41, 35.53], [-4.02, 1.3, 33.93], [-2.88, -0.25, 33.93], [-1.78, -0.25, 32.32], [-0.64, 1.3, 32.35], [-4.02, 1.3, 30.77], [-2.88, -0.25, 30.73], [-1.8, -0.23, 29.07], [-0.65, 1.3, 29.22], [-3.96, 1.36, 27.69], [-2.93, -0.2, 27.49], [-6.05, 2.86, 44.89], [-5.12, 1.3, 45.13], [-8.49, -1.81, 43.55], [-7.38, 2.86, 43.51], [-6.25, 2.86, 41.89], [-5.11, 4.41, 41.92], [-8.51, -1.81, 40.32], [-7.37, 2.86, 40.32], [-6.26, 2.86, 38.72], [-5.12, 4.41, 38.72], [-8.51, 1.3, 37.13], [-7.37, 2.86, 37.13], [-6.26, 2.86, 35.53], [-5.12, 1.3, 35.53], [-8.51, -1.81, 33.93], [-7.37, 2.86, 33.93], [-6.26, 2.86, 32.34], [-5.12, 4.41, 32.35], [-8.5, -1.81, 30.77], [-7.37, 2.86, 30.76], [-6.27, 2.87, 29.12], [-5.11, 4.39, 29.17], [-8.49, -1.85, 27.7], [-7.39, 2.84, 27.57], [-1.56, 2.86, 44.89], [-0.63, 1.3, 45.13], [-4.0, 4.41, 43.55], [-2.88, 2.86, 43.51], [-1.76, 2.86, 41.89], [-0.62, 4.41, 41.92], [-4.02, 4.41, 40.32], [-2.88, 2.86, 40.32], [-1.77, 2.86, 38.72], [-0.63, 4.41, 38.72], [-4.02, 1.3, 37.13], [-2.88, 2.86, 37.13], [-1.77, 2.86, 35.53], [-0.63, 1.3, 35.53], [-4.02, 4.41, 33.93], [-2.88, 2.86, 33.93], [-1.77, 2.86, 32.33], [-0.64, 4.41, 32.36], [-4.01, 4.41, 30.76], [-2.88, 2.85, 30.75], [-1.77, 2.84, 29.13], [-0.68, 4.42, 29.22], [-3.87, 4.41, 27.69], [-2.79, 2.87, 27.49], [-6.05, -0.26, 44.89], [-5.12, 4.41, 45.13], [-8.49, 1.3, 43.55], [-7.38, -0.26, 43.51], [-6.25, -0.25, 41.89], [-5.11, 1.3, 41.92], [-8.51, 1.3, 40.32], [-7.37, -0.25, 40.32], [-6.26, -0.25, 38.72], [-5.12, 1.3, 38.72], [-8.51, -1.81, 37.13], [-7.37, -0.25, 37.13], [-6.26, -0.25, 35.53], [-5.12, 4.41, 35.53], [-8.51, 1.3, 33.93], [-7.37, -0.25, 33.93], [-6.26, -0.25, 32.33], [-5.13, 1.3, 32.35], [-8.51, 1.31, 30.78], [-7.36, -0.25, 30.73], [-6.22, -0.27, 29.11], [-5.14, 1.32, 29.19], [-8.4, 1.28, 27.82], [-7.36, -0.32, 27.57]], "relaxed_positions_A": [[-7.18, 2.07, 6.71], [-7.19, -0.01, 7.51], [-5.39, 1.04, 8.25], [-7.18, -0.0, 9.65], [-5.39, 1.03, 10.4], [-7.18, 2.07, 11.13], [-5.39, 1.04, 12.6], [-7.19, 2.07, 13.33], [-7.19, 0.0, 14.06], [-7.19, 2.07, 15.53], [-7.19, 0.0, 16.26], [-5.39, 1.04, 17.0], [-7.19, 0.0, 18.46], [-5.39, 1.04, 19.2], [-7.19, 2.07, 19.93], [-5.32, 1.14, 21.43], [-7.18, 2.0, 22.11], [-7.2, -0.06, 22.29], [-7.21, 1.72, 24.32], [-7.15, -0.14, 25.39], [-5.23, 1.09, 26.19], [-3.59, 2.07, 6.71], [-3.59, -0.01, 7.51], [-1.79, 1.04, 8.25], [-3.59, -0.0, 9.65], [-1.8, 1.03, 10.4], [-3.59, 2.07, 11.13], [-1.8, 1.04, 12.6], [-3.59, 2.07, 13.33], [-3.59, 0.0, 14.06], [-3.59, 2.07, 15.53], [-3.59, 0.0, 16.26], [-1.8, 1.04, 17.0], [-3.59, 0.0, 18.46], [-1.8, 1.04, 19.2], [-3.59, 2.07, 19.93], [-1.78, 1.04, 21.36], [-3.54, 2.07, 22.1], [-3.49, 0.01, 22.88], [-3.39, 1.96, 24.64], [-3.71, -0.09, 25.03], [-0.71, 1.27, 26.17], [-5.39, -1.04, 6.71], [-5.39, 3.1, 7.51], [-3.59, 4.15, 8.25], [-5.39, 3.11, 9.65], [-3.6, 4.15, 10.4], [-5.39, -1.04, 11.13], [-3.59, 4.15, 12.6], [-5.39, -1.04, 13.33], [-5.39, 3.11, 14.06], [-5.39, -1.04, 15.53], [-5.39, 3.11, 16.26], [-3.59, 4.15, 17.0], [-5.39, 3.11, 18.46], [-3.59, 4.15, 19.2], [-5.39, -1.04, 19.93], [-3.61, 4.14, 21.37], [-5.43, -1.03, 22.13], [-5.27, 3.15, 23.08], [-5.5, -0.37, 24.12], [-5.52, 2.84, 25.1], [-4.58, 4.4, 25.94], [-8.98, -1.04, 6.71], [-0.0, 6.21, 7.51], [-7.18, -2.08, 8.25], [-8.98, 3.11, 9.65], [-7.19, -2.08, 10.4], [-8.98, -1.04, 11.13], [-7.19, -2.07, 12.6], [0.0, 2.07, 13.33], [0.0, 0.0, 14.06], [0.0, 2.07, 15.53], [0.0, 0.0, 16.26], [-7.19, -2.07, 17.0], [0.0, 0.0, 18.46], [-7.19, -2.07, 19.2], [0.0, 2.07, 19.93], [-7.16, -2.24, 21.43], [-0.01, 2.1, 22.16], [-0.11, 0.05, 23.04], [-8.88, -0.5, 24.18], [-8.9, 2.89, 25.05], [-7.17, -2.13, 25.09], [-1.79, 5.19, 6.71], [-1.8, 3.1, 7.51], [-8.98, 1.04, 8.25], [-1.8, 3.11, 9.65], [-0.0, 4.15, 10.4], [-1.8, 5.18, 11.13], [0.0, 4.15, 12.6], [-1.8, 5.19, 13.33], [-1.8, 3.11, 14.06], [-1.8, 5.19, 15.53], [-1.8, 3.11, 16.26], [0.0, 4.15, 17.0], [-1.8, 3.11, 18.46], [0.0, 4.15, 19.2], [-1.8, 5.19, 19.93], [-0.07, 4.26, 21.42], [-1.85, 5.16, 22.11], [-1.88, 3.12, 22.9], [-1.94, 5.09, 24.6], [-1.65, 3.01, 25.19], [-0.12, 4.2, 26.1], [-1.55, -0.26, 44.89], [-0.62, 4.41, 45.13], [-4.0, 1.3, 43.56], [-2.88, -0.26, 43.51], [-1.76, -0.26, 41.9], [-0.62, 1.3, 41.92], [-4.01, 1.3, 40.33], [-2.87, -0.26, 40.33], [-1.77, -0.26, 38.73], [-0.63, 1.3, 38.73], [-4.01, 4.41, 37.13], [-2.87, -0.26, 37.13], [-1.77, -0.26, 35.53], [-0.63, 4.41, 35.53], [-4.01, 1.3, 33.94], [-2.87, -0.26, 33.94], [-1.77, -0.26, 32.33], [-0.63, 1.3, 32.35], [-4.01, 1.3, 30.77], [-2.87, -0.26, 30.72], [-1.79, -0.24, 29.07], [-0.64, 1.29, 29.21], [-3.94, 1.36, 27.69], [-2.91, -0.2, 27.46], [-6.04, 2.85, 44.89], [-5.12, 1.3, 45.13], [-8.49, -1.81, 43.56], [-7.37, 2.85, 43.51], [-6.25, 2.85, 41.9], [-5.11, 4.41, 41.92], [-8.5, -1.81, 40.33], [-7.36, 2.85, 40.33], [-6.26, 2.85, 38.73], [-5.12, 4.41, 38.73], [-8.5, 1.3, 37.13], [-7.36, 2.85, 37.13], [-6.26, 2.85, 35.53], [-5.12, 1.3, 35.53], [-8.5, -1.81, 33.94], [-7.36, 2.85, 33.94], [-6.26, 2.85, 32.34], [-5.12, 4.41, 32.34], [-8.5, -1.81, 30.78], [-7.36, 2.86, 30.75], [-6.26, 2.86, 29.12], [-5.09, 4.39, 29.16], [-8.47, -1.86, 27.7], [-7.37, 2.83, 27.54], [-1.55, 2.85, 44.89], [-0.62, 1.3, 45.13], [-4.0, 4.41, 43.56], [-2.88, 2.85, 43.51], [-1.76, 2.85, 41.9], [-0.62, 4.41, 41.92], [-4.01, 4.41, 40.33], [-2.87, 2.85, 40.33], [-1.77, 2.85, 38.73], [-0.63, 4.41, 38.73], [-4.01, 1.3, 37.13], [-2.87, 2.85, 37.13], [-1.77, 2.85, 35.53], [-0.63, 1.3, 35.53], [-4.01, 4.41, 33.94], [-2.87, 2.85, 33.94], [-1.77, 2.85, 32.34], [-0.63, 4.41, 32.36], [-4.0, 4.4, 30.77], [-2.87, 2.85, 30.74], [-1.76, 2.84, 29.12], [-0.67, 4.41, 29.21], [-3.86, 4.41, 27.69], [-2.77, 2.87, 27.46], [-6.04, -0.26, 44.89], [-5.12, 4.41, 45.13], [-8.49, 1.3, 43.56], [-7.37, -0.26, 43.51], [-6.25, -0.26, 41.9], [-5.11, 1.3, 41.92], [-8.5, 1.3, 40.33], [-7.36, -0.26, 40.33], [-6.26, -0.26, 38.73], [-5.12, 1.3, 38.73], [-8.5, -1.81, 37.13], [-7.36, -0.26, 37.13], [-6.26, -0.26, 35.53], [-5.12, 4.41, 35.53], [-8.5, 1.3, 33.94], [-7.36, -0.26, 33.94], [-6.26, -0.26, 32.34], [-5.12, 1.3, 32.35], [-8.5, 1.3, 30.79], [-7.35, -0.26, 30.73], [-6.21, -0.28, 29.12], [-5.13, 1.31, 29.19], [-8.37, 1.27, 27.83], [-7.35, -0.33, 27.56]], "largest_force_eV_per_A": 0.05}, "run_times": ["structure search with the learned potential PET-MAD and D3 (201 atoms): 559 s on 16 vCPUs (Intel Xeon).", "r²SCAN+rVV10 potentials and edges of a bulk crystal in our DFT code, 2 runs (2 to 3 atoms): 3 to 6 s each on 16 vCPUs (AMD EPYC).", "HSE06 band edges of a bulk crystal in our DFT code, 2 runs (2 to 3 atoms): 4 to 7 s each on 16 vCPUs (AMD EPYC, Intel Xeon).", "r²SCAN+rVV10 relaxation of a slab in our DFT code, 3 runs (96 to 201 atoms): 64 to 522 s each on 16 vCPUs (AMD EPYC).", "r²SCAN+rVV10 single point of a slab in our DFT code, 3 runs (96 to 201 atoms): 67 to 347 s each on 16 vCPUs (AMD EPYC)."]}